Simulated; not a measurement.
{"formula": "TlGdBeF6", "space_group": "P2_1/m", "property": "magnetic ground state among collinear orders", "method": {"name": "r²SCAN", "program": "dft", "known_error": "On compounds whose moments are Gd's in our tests, it told rightly whether a magnet has a net moment or is an antiferromagnet in 74 of 88, and gave a net moment to 14 of the 68 antiferromagnets. Its competing phases and elements may have used any of our builds. Put on one zero, their energies agreed within 0.13 meV per atom in nine of ten, but about one magnetic run in fifty ended in another state."}, "notes": ["The moments are spins alone, and a site's is that within a sphere whose radius is about 0.4 of its atom's shortest bond.", "The values with spin–orbit coupling rest on a further run, with no atom moved and the spins started along c. All the others leave it out.", "Without spin–orbit coupling, the gap in r²SCAN of a halide of Tl or Pb is typically about 10% too narrow.", "With spin–orbit coupling a gap in r²SCAN is usually too narrow, so it needn't be nearer the real one than the gap without."], "caution": "Some of these results are doubtful; see the notes after them.", "structure": {"cell": {"a": 6.475, "b": 5.938, "c": 7.253, "beta": 113.57}, "sites": [["Tl", "2e", 0.0778, 0.25, 0.2063], ["Gd", "2e", 0.389, 0.25, 0.8159], ["Be", "2e", 0.7682, 0.25, 0.5347], ["F", "2e", 0.5706, 0.25, 0.6004], ["F", "2e", 0.9932, 0.25, 0.7262], ["F", "4f", 0.2399, 0.5399, 0.5951], ["F", "4f", 0.3175, 0.5024, 0.0281]], "relaxed_in": "r²SCAN", "starting_structure": "a guess, made by putting other elements into another crystal's structure, and relaxing or resizing it with learned potentials"}, "values": {"magnetic_order": "ferromagnetic", "kind_of_order_is_decided_in_this_method": false, "net_moment_μB_per_formula_unit": 7.0, "magnetisation_T": 0.64, "site_moments_μB": {"Gd": 6.87}, "with_spin_orbit": {"sizes_of_spin_moments_μB": {"Gd": 6.84}, "net_spin_moment_μB_per_formula_unit": 6.97}, "without_it_on_the_same_k_points": {"sizes_of_spin_moments_μB": {"Gd": 6.87}, "net_spin_moment_μB_per_formula_unit": 7.0}, "list_of_orders": [{"order": "spins opposed in none of the Gd–Gd pairs at 3.87 Å, none at 6.06 Å, all at 6.10 Å and all at 7.25 Å", "energy_meV_per_magnetic_atom": 0.0}, {"order": "spins opposed in none of the Gd–Gd pairs at 3.87 Å, all at 6.06 Å, all at 6.10 Å and all at 7.25 Å", "energy_meV_per_magnetic_atom": 0.0}, {"order": "parallel spins", "energy_meV_per_magnetic_atom": 0}, {"order": "spins opposed in none of the Gd–Gd pairs at 3.87 Å, all at 6.06 Å, none at 6.10 Å and none at 7.25 Å", "energy_meV_per_magnetic_atom": 0.0}, {"order": "spins opposed in all of the Gd–Gd pairs at 3.87 Å, none at 6.06 Å, all at 6.10 Å and none at 7.25 Å", "energy_meV_per_magnetic_atom": 0.1}]}, "ground_state": {"method": "r²SCAN", "program": "dft", "energy_above_hull_meV_per_atom": 0}, "notes_on_the_results": {"notes": ["By their coarse meshes of k-points, the list's energies can be several meV off.", "The lowest orders that were compared lie within 1 meV per magnetic atom of each other, so in this method the crystal would order only below about 10 K, if at all, unless other pairs of spins couple more strongly.", "The magnetic order is undecided, since the lowest states are too close to rank with confidence. One of them has opposed spins and no net moment, and the values are for another.", "This is the lowest state found from 12 collinear starts. The list's distances and energies, per Gd, are from rougher runs with fewer k-points, on the structure relaxed from parallel spins. In the rougher runs, an opposed order at +0.1 meV per Gd has a gap in r²SCAN that is 0.06 eV wider than parallel spins'. The list leaves out further states, from 0.0 up."]}}